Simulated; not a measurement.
{"material": "Pnma Sb₂S₃(100) on P-4m2 AlInP₂(100) [zincblende (110)]", "family": "junctions of semiconductors and insulators", "design": {"substrate": "AlInP2", "film": "Sb2S3", "fit": 1}, "method": "One abrupt interface between two stoichiometric slabs in vacuum, at 0 K, with the film strained to the substrate. Indices are on the axes of each space group's standard setting. Each crystal was relaxed beforehand in r²SCAN+rVV10 in VASP. The learned potential PET-MAD ranked its faces and endings, and with D3 chose the arrangement, and but for magnetic metals and some other magnets set the film's thinning and inner displacements and each slab's far face, which DFT holds as they are. r²SCAN+rVV10 in our DFT code (PAW, 480 eV, dipole correction) relaxed up to 6 Å on each side of the interface, and the same atoms of each slab alone, for up to three pairs of endings. The values are those of the pair with the highest work of separation less the cost of its two cuts, which is the potential's less what the bare slabs gain in DFT. Band edges are those of the unstrained bulk crystals in HSE06, plus any spin–orbit shift from r²SCAN in VASP, lined up by the atoms' potentials in each slab's middle, and followed to the interface along any field there.", "check_against_measurements": {"summary": "The valence offsets were compared with published measurements on 103 pairs, whatever face was measured, and the conduction offsets on 40, many of them derived from measured gaps. They were 0.91 and 0.93 eV off (root mean square). Half of the valence offsets were within 0.38 eV, but 19 missed by over 1 eV, and the worst by 3.9 eV. Sorted afterwards, those with a face that is said to be made neutral by a partly filled plane, or with a warning of a field, did no better than predicting no change, and those with a gap of over 6 eV were about 1.2 eV off. The work and the dipole are unchecked. About a fifth of the library was added after this comparison: most of its magnets, ordered alloys and semimetals, every crystal of over 24 atoms, and those with Pr, Nd or a noble gas.", "properties": {"valence offset": {"bar": "missed, with a mean error in a change of 0.92 eV, against a bar of 0.35 and 1.76 for predicting no change", "least_change_taken_as_resolved": "0.95 eV"}, "conduction offset": {"bar": "missed, with a mean error in a change of 0.70 eV, against a bar of 0.35 and 1.42 for predicting no change", "least_change_taken_as_resolved": "0.95 eV"}}}, "warnings": ["Under this face, AlInP₂'s ordered cell has planes with unlike shares of In and Al, where a random alloy's are alike. So its bare levels and the values belong to this ordering and ending, and needn't be the alloy's.", "AlInP₂ is a small ordered cell, which stands for a crystal whose mixed atoms are usually disordered. Its gap and band edges may differ from a random one's by a few tenths of an eV.", "Nothing tests how far the two crystals would react in time, or whether this interface could be grown. Other faces, endings or oxygen contents can give very different values."], "caution": "Some of these results are doubtful; see the notes after them.", "substrate": {"formula": "AlInP2", "space_group": "P-4m2", "lattice_lengths_A": [4.0, 4.0, 5.688], "face": "(100)", "cells_in_the_ending": 1, "outer_planes_before_relaxing": "AlP, InP at 2.0 Å", "on_the_relaxed_bare_face": "each element's outermost atom lies at a depth of 0.0 Å for P, 0.7 Å for Al and 2.1 Å for In", "hse06_gap_eV": 2.19, "r2scan_rvv10_gap_without_spin_orbit_coupling_eV": 1.84, "spin_orbit_coupling_included": true, "bare_ionisation_energy_eV": 5.96, "bare_electron_affinity_eV": 3.77}, "film": {"formula": "Sb2S3", "space_group": "Pnma", "lattice_lengths_A": [11.443, 3.839, 11.22], "face": "(100)", "cells_in_the_ending": 1, "outer_planes_before_relaxing": "S, SbS at 0.8 Å, SbS at 1.9 Å, SbS at 2.8 Å", "on_the_relaxed_bare_face": "each element's outermost atom lies at a depth of 0.0 Å for S and 0.6 Å for Sb", "note": "The lattice lengths are the unstrained crystal's, and the bare levels the strained film's.", "hse06_gap_eV": 1.78, "r2scan_rvv10_gap_without_spin_orbit_coupling_eV": 1.47, "spin_orbit_coupling_included": true, "bare_ionisation_energy_eV": 5.84, "bare_electron_affinity_eV": 4.06}, "fit": "1 cell of Sb₂S₃(100) on 2 of AlInP₂(100), with [010] along [010], in 45.5 Å² and 80 atoms; the film is strained by +4.2% and +1.4% in the plane and −1.9% along its normal", "values": {"valence_offset_eV": 0.06, "conduction_offset_eV": -0.34, "work_of_separation_J_per_m2": 0.37, "shortest_distance_across_A": 2.12, "interface_dipole_eV": -0.06, "alignment": "between types I and II, as the two valence edges are nearly level"}, "standard_errors": {"valence_offset_eV": 0.31, "conduction_offset_eV": 0.31, "interface_dipole_eV": 0.22, "shortest_distance_across_A": 0.31}, "definitions": {"valence_offset_eV": "The film's valence edge less the substrate's.", "conduction_offset_eV": "The film's conduction edge less the substrate's.", "work_of_separation_J_per_m2": "The energy to part the interface into two relaxed slabs, with the film still strained.", "shortest_distance_across_A": "The shortest distance between an atom of the substrate and one of the film.", "interface_dipole_eV": "How far joining raises the film's levels against the substrate's, from where a common vacuum level puts them.", "standard_errors": "Rough allowances for tied endings, a field in a slab, charge in r²SCAN's bands or a semimetal's gap on the k-mesh. They aren't statistical, and leave out the method's own error."}, "search": ["the learned potential PET-MAD, with D3's dispersion, relaxed 32 placings of 2 pairs of endings, and has a work of separation of 0.48 J/m² for this one", "AlInP₂ ends, before relaxing and in one cell of its face, in AlP, InP at 2.0 Å", "Sb₂S₃ ends, before relaxing and in one cell of its face, in S, SbS at 0.8 Å, SbS at 1.9 Å, SbS at 2.8 Å", "AlInP₂'s indices are on its ordered cell's axes, and its (100) is the (110) face of its parent zincblende"], "other_endings": ["in the same DFT with AlInP₂ ending in InP, AlP at 2.0 Å, which ranks 0.01 J/m² behind: valence offset −0.56 eV, conduction offset −0.97 eV, dipole −0.50 eV and work of separation 0.37 J/m², with a bare ionisation energy of 5.78 eV for AlInP₂ and S–In nearest across (its joined cell's furthest atom, of In, moved 0.48 Å)", "another pair of endings ties with the first, in this ranking or in the potential's alone, so its values could have come first"], "bonding": "shortest distance across 2.12 Å (S–P, the film's atom first); contacts within 1.17 times their covalent radii and 0.7 Å of both atoms' shortest: S–P 2.2 per nm² at 2.12 Å, S–Al 2.2 per nm² at 2.22 Å", "structure": {"cell_A": [[4.0, 0.0, 0.0], [0.0, 11.376, 0.0], [0.0, 0.0, 56.0]], "symbols": "In P Al P In P Al P In P Al P In P Al P In P Al P In P Al P In P Al P In P Al P In P Al P In P Al P S Sb S S Sb Sb S S Sb S S Sb S S Sb Sb S S Sb S S Sb S S Sb Sb S S Sb S S Sb S S Sb Sb S S Sb S", "substrate_atoms": 40, "positions_from_the_learned_potential_A": [[3.99, 10.95, 8.14], [1.99, 3.94, 7.56], [2.0, 2.82, 9.64], [4.0, 1.53, 9.69], [0.0, 11.36, 11.73], [2.0, 4.11, 11.69], [2.0, 2.84, 13.7], [0.0, 1.55, 13.7], [0.0, 0.0, 15.7], [2.0, 4.14, 15.7], [2.0, 2.84, 17.7], [0.0, 1.55, 17.7], [0.0, 0.0, 19.7], [2.0, 4.14, 19.7], [2.01, 2.79, 21.64], [0.01, 1.52, 21.73], [3.98, 0.08, 23.84], [2.03, 4.12, 23.62], [1.98, 2.59, 25.38], [3.99, 1.51, 25.97], [3.99, 5.27, 8.14], [1.99, 9.63, 7.56], [2.0, 8.51, 9.64], [4.0, 7.22, 9.69], [0.0, 5.67, 11.73], [2.0, 9.79, 11.69], [2.0, 8.53, 13.7], [0.0, 7.24, 13.7], [0.0, 5.69, 15.7], [2.0, 9.83, 15.7], [2.0, 8.53, 17.7], [0.0, 7.24, 17.7], [0.0, 5.69, 19.7], [2.0, 9.83, 19.7], [2.0, 8.56, 21.7], [0.0, 7.27, 21.71], [0.04, 5.63, 23.62], [1.98, 9.88, 23.69], [2.13, 8.6, 25.64], [0.1, 7.25, 25.6], [1.7, 0.66, 48.44], [3.71, 10.4, 47.81], [3.7, 3.49, 47.69], [1.7, 8.52, 46.77], [1.7, 2.42, 46.55], [3.71, 6.29, 45.91], [3.71, 11.23, 45.54], [1.71, 5.01, 44.91], [1.7, 9.51, 44.53], [3.7, 7.76, 43.89], [1.71, 2.15, 42.87], [3.7, 3.86, 42.23], [3.7, 10.76, 41.95], [1.71, 5.63, 41.18], [1.7, 0.58, 40.89], [3.71, 7.95, 40.26], [3.71, 2.9, 39.97], [1.71, 9.16, 39.22], [1.7, 4.66, 38.93], [3.71, 6.37, 38.3], [1.71, 0.68, 37.25], [3.71, 10.35, 36.63], [3.71, 3.46, 36.34], [1.71, 8.58, 35.56], [1.71, 2.26, 35.28], [3.71, 6.26, 34.66], [3.71, 11.31, 34.37], [1.71, 5.04, 33.61], [1.71, 9.55, 33.31], [3.71, 7.84, 32.69], [1.59, 2.02, 31.66], [3.38, 3.87, 31.24], [3.56, 10.78, 30.6], [1.63, 5.44, 30.09], [1.57, 0.73, 29.56], [3.2, 8.57, 29.38], [3.59, 2.89, 28.91], [2.57, 9.88, 27.4], [1.53, 4.45, 27.87], [3.66, 6.3, 27.45]], "relaxed_positions_A": [[3.99, 10.95, 8.14], [1.99, 3.94, 7.56], [2.0, 2.82, 9.64], [4.0, 1.53, 9.69], [0.0, 11.36, 11.73], [2.0, 4.11, 11.69], [2.0, 2.84, 13.7], [0.0, 1.55, 13.7], [0.0, 0.0, 15.7], [2.0, 4.14, 15.7], [2.0, 2.84, 17.7], [0.0, 1.55, 17.7], [0.0, 0.0, 19.7], [2.0, 4.14, 19.7], [2.02, 2.79, 21.66], [0.02, 1.5, 21.74], [3.99, 0.07, 23.88], [2.04, 4.12, 23.62], [2.01, 2.61, 25.42], [4.02, 1.51, 26.0], [3.99, 5.27, 8.14], [1.99, 9.63, 7.56], [2.0, 8.51, 9.64], [4.0, 7.22, 9.69], [0.0, 5.67, 11.73], [2.0, 9.79, 11.69], [2.0, 8.53, 13.7], [0.0, 7.24, 13.7], [0.0, 5.69, 15.7], [2.0, 9.83, 15.7], [2.0, 8.53, 17.7], [0.0, 7.24, 17.7], [0.0, 5.69, 19.7], [2.0, 9.83, 19.7], [2.0, 8.56, 21.72], [0.01, 7.26, 21.71], [0.04, 5.63, 23.64], [1.99, 9.87, 23.71], [2.1, 8.59, 25.7], [0.08, 7.23, 25.62], [1.69, 0.66, 48.5], [3.69, 10.4, 47.87], [3.69, 3.49, 47.75], [1.69, 8.52, 46.82], [1.69, 2.42, 46.61], [3.69, 6.29, 45.96], [3.69, 11.23, 45.59], [1.69, 5.0, 44.96], [1.68, 9.51, 44.58], [3.68, 7.76, 43.95], [1.69, 2.15, 42.92], [3.68, 3.86, 42.28], [3.68, 10.76, 42.01], [1.69, 5.63, 41.24], [1.68, 0.58, 40.95], [3.69, 7.95, 40.32], [3.69, 2.9, 40.03], [1.69, 9.16, 39.27], [1.68, 4.66, 38.98], [3.69, 6.37, 38.35], [1.69, 0.68, 37.3], [3.69, 10.35, 36.68], [3.7, 3.46, 36.4], [1.69, 8.58, 35.62], [1.69, 2.26, 35.34], [3.69, 6.26, 34.71], [3.69, 11.31, 34.42], [1.69, 5.04, 33.67], [1.69, 9.55, 33.37], [3.69, 7.84, 32.74], [1.6, 2.05, 31.74], [3.31, 3.9, 31.24], [3.45, 10.72, 30.7], [1.65, 5.48, 30.11], [1.65, 0.73, 29.64], [3.01, 8.58, 29.47], [3.56, 2.82, 28.94], [2.51, 9.9, 27.44], [1.52, 4.36, 27.91], [3.72, 6.24, 27.46]], "largest_force_eV_per_A": 0.061}, "notes_on_the_results": {"warnings": ["The joined cell has rearranged, moving an atom of S in Sb₂S₃ by 1.3 Å, and another search could end elsewhere."]}, "run_times": ["structure search with the learned potential PET-MAD and D3 (80 atoms): 143 s on 16 vCPUs (AMD EPYC).", "r²SCAN+rVV10 potentials and edges of a bulk crystal in our DFT code, 2 runs (4 to 20 atoms): 5 to 6 s each on 16 vCPUs (AMD EPYC).", "HSE06 band edges of a bulk crystal in our DFT code, 2 runs (4 to 20 atoms): 7 to 18 s each on 16 vCPUs (AMD EPYC).", "r²SCAN+rVV10 relaxation of a slab in our DFT code, 5 runs (40 to 80 atoms): 24 to 114 s each on 16 vCPUs (AMD EPYC, Intel Xeon).", "r²SCAN+rVV10 single point of a slab in our DFT code, 5 runs (40 to 80 atoms): 14 to 85 s each on 16 vCPUs (AMD EPYC, Intel Xeon)."]}